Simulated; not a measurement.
{"formula": "Ra3Mg2Sb4", "space_group": "C2/m", "property": "orbital make-up of the electronic states", "method": {"name": "r²SCAN+rVV10, with Löwdin's projections of the states", "program": "our DFT code", "known_error": "In our tests on 61 crystals, our DFT code and VASP agreed within 0.05 eV on a centre and 1 point on a share nine times in ten, but another choice of orbitals often changes a share by 10 to 60% of itself, and typically moves a centre by 0.1 eV, or by 0.3 for an early metal's d and 0.7 for a metal's p."}, "notes": ["Our DFT code projects the states on free atoms' orbitals, made orthogonal by Löwdin's method, and our own script averages over energy, so counts and shares are approximate.", "A shell's centre is the mean energy of the middle 80% of its filled states, over all its element's atoms, and its marks are the means around their 10% and 90% points. Its count includes its share of the bonds, so a formally empty shell has one too.", "Energies are from the Fermi level, and states are counted down to −17 eV. A shell may have gaps between its marks, so its centre is a mean and needn't be a level. Weight in a distant band can pull a mark far out, and the centre too.", "Densities of states are of both spins, and are converged to about 5%, except beside narrow peaks and in dips. Those at the Fermi level are averaged over about 0.1 eV, so beside a steep edge they take in its tail.", "The rest of the states lies in shells that aren't named, such as most elements' outer s, or in no orbital, as between the atoms. Most metals' empty p shells aren't projected on, so their neighbours' counts and shares take in part of that weight.", "The empty d shell of Ra is projected on for the shares, and not for the counts.", "The d shell of Ra is wide enough to take in part of the neighbours' states, so its weight at the Fermi level can be too high.", "These states are calculated without spin–orbit coupling, which would split Sb 5p.", "The remaining notes are on the crystal's structure and ground state.", "Nearly all the compounds of Ra from which the hull is built are copies of like elements' compounds, so a missing competing phase is likelier than usual."], "caution": "The crystal's structure or ground state is in some doubt; see the notes after the results.", "values": {"filled_shells": {"Sb 5s": {"electrons_per_atom": 1.8, "centre_eV": -8.7, "lower_mark_eV": -10.2, "upper_mark_eV": -6.9}, "Sb 5p": {"electrons_per_atom": 4.7, "centre_eV": -1.85, "lower_mark_eV": -3.8, "upper_mark_eV": -0.7}}, "states_at_the_fermi_level_per_eV_per_atom": 0.085, "mean_states_per_eV_per_atom_in_ranges_from_the_fermi_level": {"−1.5 to 0 eV": 0.61, "−0.3 to 0 eV": 0.089, "0 to 0.3 eV": 0.069, "0 to 1.5 eV": 0.17}, "shares_at_the_fermi_level_percent": {"Sb 5p": 58, "Ra 6d": 31, "Sb 5s": 4, "the rest": 6}, "states_at_the_fermi_level_per_eV_per_atom_of_its_element": {"Ra 6d": 0.079, "Sb 5s": 0.009, "Sb 5p": 0.11}}, "structure": {"cell": {"a": 18.527, "b": 4.926, "c": 7.964, "beta": 112.61}, "sites": [["Ra", "2a", 0, 0, 0], ["Ra", "4i", 0.1409, 0, 0.5704], ["Mg", "4i", 0.3231, 0, 0.0269], ["Sb", "4i", 0.2072, 0, 0.184], ["Sb", "4i", 0.4867, 0, 0.3112]], "relaxed_in": "r²SCAN+rVV10", "starting_structure": "a guess, made by putting other elements into another crystal's structure, with its cell estimated from like compounds, by learned potentials and a fit to DFT's volumes"}, "ground_state": {"method": "r²SCAN+rVV10", "program": "our DFT code", "energy_above_hull_meV_per_atom": 0, "magnetic_order": "none"}, "notes_on_the_results": {"notes": ["Within 1.5 eV of the Fermi level the density of states, per eV and atom and averaged over about 0.1 eV, is highest (1.11) at −0.80 eV. It stays above half of that from −2.18 to −0.58 eV, which reaches beyond those 1.5 eV. Within 1.5 eV of the Fermi level it is lowest (0.066) at +0.05 eV.", "The remaining notes are on the crystal's structure and ground state.", "The ground state's bands, in r²SCAN+rVV10, touch or overlap only slightly, and that functional can close a real gap."]}, "run_times": {"this_property": ["Our DFT code, r²SCAN+rVV10 single point with density of states, 2 runs (9 atoms, 320 k-points, 1,764-point k-mesh for the density of states): 1.7 min each on 16 vCPUs (Intel Xeon).", "Of these, the runs added for the analysis of the shells (methods run: r²SCAN+rVV10) used 27 vCPU-minutes.", "Of these, the runs added for the analysis of the Fermi level (methods run: r²SCAN+rVV10) used 27 vCPU-minutes.", "A calculation may also rest on runs that weren't added for it."]}}